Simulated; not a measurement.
{"title": "Diffusion of Bi through NbO-type WN, as an interstitial", "series": ["Bi in conducting nitrides, between the sites", "Guests in NbO-type WN, between the sites"], "method": "Plane-wave PAW DFT in our DFT code, in a neutral periodic cell of the ideal crystal, of fixed size, at 0 K, with no zero-point energy or spin–orbit coupling. The learned potentials PET-MAD-S 1.6 and PET-OMat-S 1.0 proposed starting structures, and give none of the values. r²SCAN relaxed them with quicker settings: a 2×2×2 k-mesh, a smearing of 0.2 eV, coarser grids, larger cores for a host's late metals, and plane waves that fade out around 390 eV. r²SCAN's energies are single points at those structures, on a 6×6×6 mesh (interpolated from a coarser one) with that cutoff at 510 eV and a search for lower electronic and magnetic states, and are extrapolated from a smearing of 0.1 eV to none. PBEsol, RPBE and optB86b-vdW gave single points on the coarse mesh, with spin only where r²SCAN has moments and with those structures stretched to each one's own lattice, and take r²SCAN's correction for the mesh.", "search": "As the barrier was high, each potential led a search of its own. In the one that is kept, the potential found 75 forms and tried 246 paths between them. Over both, r²SCAN made 66 relaxations, screened the saddles that could matter by single points, and made 48 climbing-image elastic bands, from bent starts. No saddle's vibrations were calculated. The search lets the guest push out a host atom that stays near, but adds no other defect to the ideal crystal. This is diffusion through the perfect lattice, while in a real film grain boundaries are often much faster.", "definitions": "The migration barrier is the highest saddle of the lowest path found on which the guest can travel without end, over the defect's lowest form. The highest saddle over the guest's own element is the solution energy plus the barrier. The guest comes from rhombohedral Bi. A relaxation volume is by how much the defect would swell a free crystal, and directions are on the conventional cell's three axes.", "known_errors": "Interstitials' barriers in compounds haven't been checked against measurements. In tests, a final mesh 1.6 times as dense moved 9 barriers by 0.01 eV on average (0.4% of their size, and 0.03 eV at most), and 21 vacancies' formation energies by 0.03 eV on average (1.4% of their size, and 0.13 eV at most). Cells of twice the size moved 14 barriers by 0.09 eV on average (3.0% of their size, and 0.39 eV at most), and 12 vacancies' formation energies by 0.07 eV on average (2.3% of their size, and 0.29 eV at most). VASP in our DFT code's place moved 7 barriers by 0.01 eV on average (0.3% of their size, and 0.02 eV at most), and 4 vacancies' formation energies by 0.01 eV on average (0.3% of their size, and 0.02 eV at most). The search can miss a lower path or form. Of 53 routes that a test searched again, twice as hard and with other potentials, 4 ended with a saddle or a resting form over 0.1 eV lower, and 2 with one that much higher, by up to 23% of the barrier. ", "host": {"name": "NbO-type WN", "structure": "NbO type, which is rock salt with ordered vacancies on a quarter of both sites", "space_group": "Pm-3m (221)", "r²SCAN lattice constants, Å": [4.101, 4.101, 4.101], "r²SCAN bulk modulus, GPa": 371, "supercell": "96 sites, at least 11.6 Å from their images", "formation energy, eV per atom": {"r²SCAN": -0.48, "PBEsol": -0.55, "RPBE": -0.24, "optB86b-vdW": -0.54}, "r²SCAN mean Bader charges, e": {"W": 1.51, "N": -1.51}, "r²SCAN chemical potentials, in eV from the pure elements'": {"W-rich": {"W": 0.0, "N": -0.96}, "N-rich": {"W": -0.96, "N": 0.0}}}, "values": {"migration barrier, eV": {"r²SCAN": 4.21, "PBEsol": 4.33, "RPBE": 4.14, "optB86b-vdW": 4.21}, "solution energy, eV": {"r²SCAN": 7.33, "PBEsol": 6.59, "RPBE": 7.0, "optB86b-vdW": 6.69}, "highest saddle over the guest's own element, eV": {"r²SCAN": 11.55, "PBEsol": 10.92, "RPBE": 11.14, "optB86b-vdW": 10.9}, "directions": "That barrier is for travel in all three dimensions.", "with the guest never resting on a host atom's site": {"lowest such form over the lowest of all, eV": {"r²SCAN": 2.34, "PBEsol": 2.22, "RPBE": 2.09, "optB86b-vdW": 2.19}, "migration barrier from that form, eV": {"r²SCAN": 4.19, "PBEsol": 4.49, "RPBE": 4.25, "optB86b-vdW": 4.28}}, "agreement": "r²SCAN, PBEsol, RPBE and optB86b-vdW put the migration barrier from 4.14 to 4.33 eV, a spread of 5% of r²SCAN's value."}, "rates": {"about": "Each is log₁₀ of a rate in s⁻¹, as ν exp(−E/kT) with that functional's energy. ν is 18 THz, the frequency in a sine-shaped well of the limiting hop's r²SCAN height, length and mass. That leaves out the entropy and the number of equivalent hops, which can add two or more decades, and an error of 0.1 eV is 0.75 decades at 400 °C.", "one interstitial's passages over the highest saddle": {"100 °C": {"r²SCAN": -43.7, "PBEsol": -45.2, "RPBE": -42.6, "optB86b-vdW": -43.6}, "400 °C": {"r²SCAN": -18.3, "PBEsol": -19.2, "RPBE": -17.7, "optB86b-vdW": -18.3}, "800 °C": {"r²SCAN": -6.5, "PBEsol": -7.1, "RPBE": -6.2, "optB86b-vdW": -6.5}}}, "the lowest form, in r²SCAN": {"form": "The guest is on a site of W, 0.09 Å from its centre. An atom of W (3.3 Å from the guest) lies off the sites, 2.11 Å from an atom of N.", "guest's nearest atoms' distances, Å": {"N": [2.21, 2.22, 2.31, 2.32]}, "guest's Bader charge, e": 1.11, "guest's Bader volume, Å³": 15.6, "guest's moment, μB": 0.0, "relaxation volume, Å³": 19.0, "atoms around the guest (x y z from it, Å)": "N 0.00 0.10 -2.21; N 0.00 -2.21 0.10; N 0.00 2.30 0.17; N 0.00 0.20 2.32; W -2.02 -2.05 0.06; W 2.02 -2.05 0.06; W -2.04 0.06 -2.04; W 2.04 0.06 -2.04; W -2.11 0.00 2.17; W 2.12 0.00 2.17; W -2.12 2.17 0.02; W 2.12 2.17 0.02; W 0.00 2.34 2.31; N -2.04 -2.00 -1.99; N 2.04 -2.00 -1.99"}, "the highest saddle, in r²SCAN": {"on a hop in which": "an atom of N moves 2.0 Å", "guest's nearest atoms' distances, Å": {"N": [2.21, 2.42, 2.55, 2.59], "W": [2.68, 2.75, 2.76]}, "guest's Bader charge, e": 0.74, "guest's Bader volume, Å³": 17.4, "guest's moment, μB": 0.0, "relaxation volume, Å³": 21.9, "atoms around the guest (x y z from it, Å)": "N -1.01 0.78 -1.80; N -0.33 -2.37 0.39; N -0.33 -0.29 2.51; N -2.55 -0.26 0.35; W 1.97 -0.26 -1.80; W -0.33 1.80 2.06; W 1.95 1.93 0.31; W 1.70 -2.35 0.40; W 1.70 -0.25 2.45; N 1.76 1.80 -1.70; W -2.45 1.96 0.31; W -2.58 -0.41 -1.85; N 1.73 -2.28 -1.68; N -2.22 1.72 -1.76; W -2.29 -2.43 0.39; W -2.33 -0.26 2.54"}, "path": {"about": "Energies here are r²SCAN's with the quicker settings, over form A, which is the lowest with the final ones. These hops can be repeated without end, and each round advances the guest by 2.37 Å along [1 1 -1] on average.", "forms": {"A": {"energy, eV": 0.0, "form": "The guest is on a site of W, 0.09 Å from its centre. An atom of W (3.3 Å from the guest) lies off the sites, 2.11 Å from an atom of N."}, "B": {"energy, eV": 0.72, "form": "The guest is on a site of W, 0.44 Å from its centre. Empty or shared site: N (1.9 Å from the guest). An atom of N (2.5 Å from the guest) lies off the sites, 2.09 Å from an atom of W. An atom of W (2.7 Å from the guest) lies off the sites, 2.09 Å from an atom of N."}, "C": {"energy, eV": 3.76, "form": "The guest is on a site of W, 0.56 Å from its centre. Empty or shared sites: N (1.6 Å from the guest), N (2.0 Å from the guest). An atom of N (2.3 Å from the guest) lies off the sites, 1.38 Å from an atom of N. An atom of N (2.6 Å from the guest) lies off the sites, 2.04 Å from an atom of W. An atom of W (2.8 Å from the guest) lies off the sites, 2.12 Å from an atom of N."}, "D": {"energy, eV": 0.57, "form": "The guest lies off the sites, 0.81 Å from the nearest. Empty or shared sites: W (0.8 Å from the guest), N (1.3 Å from the guest). An atom of N (2.6 Å from the guest) lies off the sites, 2.06 Å from an atom of W. An atom of W (3.6 Å from the guest) lies off the sites, 2.09 Å from an atom of N."}, "E": {"energy, eV": 0.16, "form": "The guest lies off the sites, 1.06 Å from the nearest. Empty or shared sites: N (1.1 Å from the guest), W (1.3 Å from the guest), W (1.8 Å from the guest). An atom of N (3.4 Å from the guest) lies off the sites, 2.1 Å from an atom of W. An atom of W (4.0 Å from the guest) lies off the sites, 2.11 Å from an atom of N. An atom of W (4.1 Å from the guest) lies off the sites, 2.09 Å from an atom of N."}, "F": {"energy, eV": 2.98, "form": "The guest lies off the sites, 1.38 Å from the nearest. Empty or shared sites: W (1.4 Å from the guest), W (1.5 Å from the guest). An atom of W (3.8 Å from the guest) lies off the sites, 2.1 Å from an atom of N. An atom of W (3.9 Å from the guest) lies off the sites, 2.1 Å from an atom of N."}}, "hops": [{"from": "A", "to": "B", "in which": "an atom of N moves 3.13 Å", "top, eV": 4.22}, {"from": "B", "to": "C", "in which": "an atom of N moves 2.0 Å", "top, eV": 4.3}, {"from": "C", "to": "D", "in which": "an atom of N moves 2.01 Å", "top, eV": 4.19}, {"from": "D", "to": "E", "in which": "an atom of W moves 2.78 Å and the guest moves 1.02 Å", "top, eV": 3.92}, {"from": "E", "to": "F", "in which": "an atom of N moves 2.93 Å", "top, eV": 3.66}, {"from": "F", "to": "E", "in which": "an atom of N moves 2.93 Å", "top, eV": 3.66}, {"from": "E", "to": "D", "in which": "an atom of W moves 2.78 Å and the guest moves 1.02 Å", "top, eV": 3.92}, {"from": "D", "to": "C", "in which": "an atom of N moves 2.01 Å", "top, eV": 4.19}, {"from": "C", "to": "B", "in which": "an atom of N moves 2.0 Å", "top, eV": 4.3}, {"from": "B", "to": "A", "in which": "an atom of N moves 3.13 Å", "top, eV": 4.22}]}, "run_times": ["r²SCAN relaxation of the perfect supercell, in our DFT code (96 atoms): 46 s on 16 vCPUs (AMD EPYC).", "r²SCAN single points at the full cutoff, on the fine mesh with a search for lower electronic states, and on the coarse mesh, in our DFT code (96 atoms): 579 s on 16 vCPUs (AMD EPYC).", "single points in PBEsol, RPBE, optB86b-vdW, in our DFT code (96 atoms): 85 s on 8 vCPUs (AMD EPYC).", "relaxations of a reference crystal or molecule in each functional, in our DFT code, 8 runs (1 to 6 atoms): 8 to 62 s each on 8 vCPUs (AMD EPYC).", "a search for forms and paths with the learned potential PET-OMat-S 1.0, which only proposes structures, 2 runs (97 atoms): 1,313 to 1,465 s each on 8 vCPUs (AMD EPYC).", "a stretch of the search for the lowest path, which is many r²SCAN relaxations and elastic bands, in our DFT code, 2 runs (97 atoms): 138 to 1,049 s each on one H100.", "a search for forms and paths with the learned potential PET-MAD-S 1.6, which only proposes structures (97 atoms): 5,144 s on 8 vCPUs (AMD EPYC).", "r²SCAN single points at the full cutoff, on the fine mesh with a search for lower electronic states, and on the coarse mesh, in our DFT code, 7 runs (97 atoms): 34 to 44 s each on one H100.", "single points in PBEsol, RPBE, optB86b-vdW, in our DFT code (97 atoms): 33 s on one H100."]}